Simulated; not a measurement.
{"property": "nucleation of a metal on a surface: a small cluster, flat against heaped", "metal": "Ta", "atoms": 3, "substrate": "bare cubic TaN(100), distorted", "series": ["Ta clusters on bare cubic TaN(100), distorted, by the number of atoms", "Clusters of 3 atoms on bare cubic TaN(100), distorted, by the metal", "Clusters of 3 Ta atoms, by the substrate"], "slab": "The slab was cut from the bulk crystal, with 3 atomic layers. The lowest is held at the bulk's places. Its cell has 96 atoms. Real cubic TaN has vacancies. This perfect, thin slab distorts, which in r²SCAN+rVV10 lifts one top N in four and lowers the energy by about 0.17 eV for each top Ta. That pattern is this cell's, not a measured one, and another functional or an adsorbate can change it. ", "method": "Plane-wave PAW DFT, with a dipole correction, a 3×3 k-mesh and 0.15 eV of Gaussian smearing, from which the energies are extrapolated to none. PBEsol (cutoff 510 eV) chose the structures. r²SCAN+rVV10 (510 eV) and RPBE (510 eV) relaxed those again wherever they give a value, with no wider search. All are on r²SCAN+rVV10's lattice. In the DFT code each final energy had a search for lower electronic states with collinear spins, which doesn't try every magnetic order. There is no spin–orbit, zero-point or thermal term, and no vibrations were calculated. The free atom is in each method's lowest state, which needn't be the real atom's.", "search": "The learned potentials PET-MAD-S v1.6.0 and PET-OMat-S v1.0.0 (with D3) and a third one relaxed 370 random, grown and altered starts, and any that split or came within 4.3 Å of its periodic image was dropped. PBEsol at 450 eV on a 2×2 k-mesh shifted off Γ began to relax 12 of their low structures, and went on with 5, of which 2 had the full settings. A potential also chose some of the relaxations' steps, but every structure here ends on DFT's own forces (at most 0.06 eV/Å, or 0.08 in the other relaxed methods).", "definitions": "A cluster is heaped if an atom sits on top of others, or stands over 1.2 Å above one and clearly further from the slab, so an upright one counts. Any other is called flat, and can be tilted, puckered or even three-dimensional. Either may be a saddle. One under which a bond of the slab has parted counts apart, as reacted. Reactions, alloying and defects weren't searched for. But for their difference, the energies are of the lower of flat and heaped, and a positive binding is a gain.", "known_errors": "This method missed our own marks against measurements. In r²SCAN+rVV10, dimers' binding on metals had a median error of 47% (0.09 eV; always guessing the measured median gives 34%), too strong in 6 of 14, with the right sign in 10 of 11 changes over 0.1 eV. Lone atoms' binding, nearly all on metals, had a median error of 26% (0.53 eV; always guessing the measured median gives 15%), too strong in 21 of 26, with the right sign in 48 of 62 changes over 0.1 eV. Whether the flat cluster of six is the lower gave the observed wetting in 50 of 59 pairs, and wrongly said 'wets' in 9 and 'does not wet' in 0, while guessing that metals alone are wetted gets 50. No nitride, silica or passivated face was among these. A search of twice the effort from another seed, on 25 random pairs of this sort, ended over 0.1 eV lower for 8 of 129 structures and as much higher for 1 (by at most 1.2 eV, or 11% of that one's binding against free atoms). It found 6 forms that the first hadn't, and missed 3. With a denser mesh (and a metal one layer thicker) or a wider sheet, the binding per atom of 12 clusters of four against free atoms moved by at most 0.09 eV (2%). Heaped less flat moved by at most 0.11 eV (10% of its mean size), but for one case whose new search missed the lowest heap, by 2.0 eV.", "doubts": ["Some of these results are doubtful; see the notes after them."], "energies_eV": {"binding per atom, against lone adatoms": {"PBEsol": 1.31, "r²SCAN+rVV10": 1.24, "RPBE": 1.2}, "binding of the last atom, against a lone adatom": {"PBEsol": 1.82, "r²SCAN+rVV10": 1.87, "RPBE": 1.78}, "energy per atom over the bulk metal": {"PBEsol": 1.88, "r²SCAN+rVV10": 1.98, "RPBE": 1.95}, "binding per atom, against free atoms": {"PBEsol": 7.05, "r²SCAN+rVV10": 6.33, "RPBE": 5.52}}, "agreement_on_the_sign": {"binding per atom, against lone adatoms": "all 3 methods agree"}, "forms_not_found": {"heaped": "The potentials' search gave no heaped structure, so DFT tried none."}, "reacted_over_the_lowest_intact_in_PBEsol_eV": -0.51, "structures_in_PBEsol": {"surface_cell_ang": [[12.41, 0.0], [0.0, 12.41]], "flat": {"shape": "planar", "raised_atoms": 0, "distances_between_neighbours_ang": [2.62, 2.63], "each_atom's_nearest_in_the_slab_ang": ["N 1.99", "N 1.99", "N 2.01"], "heights_over_the_clean_slab's_highest_atom_but_H_ang": [1.6, 1.59, 1.61], "largest_move_of_a_slab_atom_but_H_ang": 0.38, "bader_charge_e": 0.86, "atoms'_Hirshfeld_moments_muB": [0.0, 0.0, 0.0], "moment_of_the_cell_muB": 0.0, "work_function_eV": 3.44, "binding_within_the_cluster_lifted_off_and_frozen_eV": 8.02, "binding_of_that_frozen_cluster_to_the_slab_eV": 13.12, "distance_to_its_periodic_image_ang": 9.8, "atoms_from_its_middle_ang": ["Ta -0.94 1.81 0.00", "Ta -0.84 -0.81 -0.01", "Ta 1.78 -1.00 0.01"], "nearest_slab_atoms_ang": ["N -1.04 -1.02 -1.97", "N -1.03 2.10 -1.97", "N 2.11 -1.02 -1.97", "Ta 0.74 0.73 -1.83", "Ta 0.60 -2.71 -1.84", "Ta -2.75 0.60 -1.86", "Ta 0.61 3.74 -1.94", "Ta 3.66 -2.66 -1.93", "Ta -2.70 3.64 -1.92", "Ta 3.69 0.61 -1.96", "Ta -2.69 -2.67 -1.96"]}, "reacted": {"shape": "planar", "distances_between_neighbours_ang": [2.52, 2.72, 3.38], "each_atom's_nearest_in_the_slab_ang": ["N 2.05", "N 1.92", "N 1.99"], "heights_over_the_clean_slab's_highest_atom_but_H_ang": [1.68, 1.67, 1.58], "slab_bonds_parted": {"N–Ta": 3}, "largest_move_of_a_slab_atom_but_H_ang": 1.82, "bader_charge_e": 1.0, "atoms'_Hirshfeld_moments_muB": [0.0, 0.0, 0.0], "moment_of_the_cell_muB": 0.0, "work_function_eV": 3.52, "distance_to_its_periodic_image_ang": 9.7, "atoms_from_its_middle_ang": ["Ta 0.62 1.65 0.03", "Ta -1.67 -0.83 0.03", "Ta 1.05 -0.83 -0.06"], "nearest_slab_atoms_ang": ["N -3.53 -0.98 -0.45", "N 1.03 -1.01 -2.05", "N 0.95 2.17 -1.92", "Ta -0.78 0.63 -1.99", "Ta -0.66 -2.52 -1.90", "Ta 2.62 0.65 -1.90", "Ta -3.71 0.48 -1.86", "Ta 2.61 -2.66 -2.02", "Ta -3.64 -2.45 -1.83", "Ta -0.72 3.74 -1.99"]}}, "lone_adatom": {"binding_against_the_free_atom_eV": {"PBEsol": 5.74, "r²SCAN+rVV10": 5.09, "RPBE": 4.32}, "in_PBEsol": {"each_atom's_nearest_in_the_slab_ang": ["N 1.94"], "heights_over_the_clean_slab's_highest_atom_but_H_ang": [1.5], "largest_move_of_a_slab_atom_but_H_ang": 0.44, "bader_charge_e": 0.28, "atoms'_Hirshfeld_moments_muB": [0.0], "moment_of_the_cell_muB": 0.0, "work_function_eV": 3.25}}, "free_atom's_unpaired_electrons": {"PBEsol": 3.0, "r²SCAN+rVV10": 3.0, "RPBE": 3.0}, "bulk_metal_cohesive_energy_eV": {"PBEsol": 8.93, "r²SCAN+rVV10": 8.3, "RPBE": 7.48}, "clean_slab_in_PBEsol": {"work_function_eV": 3.39}, "other_runs": "Those of the lone adatom, the clean slab and the other references are in this pair's record of two atoms, and each smaller cluster's in its own.", "notes_on_the_results": {"doubts": ["With 1, 2 and 3 Ta a reacted structure lies lower in PBEsol, so the intact ones that the energies use are only metastable.", "The program questioned the state or energy of the flat cluster in r²SCAN+rVV10 (unconfirmed_state).", "The clean slab is magnetic in r²SCAN+rVV10, which may be an artefact, and the energies there include whatever of that magnetism the metal quenches."]}, "run_times": ["relaxations with a learned potential, and not DFT, 3 runs (99 atoms): 1 to 14 s each on one shared H100.", "search for a cluster's structures on the learned potential PET-MAD-S v1.6.0 (99 atoms): 899 s on 8 vCPUs (AMD EPYC).", "search for a cluster's structures on the learned potential PET-OMat-S v1.0.0 (99 atoms): 417 s on 8 vCPUs (AMD EPYC).", "PBEsol points of a first look at a cluster, in the DFT code, 5 runs (99 atoms): 145 to 222 s each on 8 vCPUs (AMD EPYC).", "PBEsol points of a first look at a cluster (first steps chosen on PET-OMat-S v1.0.0, corrected to them), in the DFT code, 3 runs (99 atoms): 142 to 264 s each on 8 vCPUs (AMD EPYC).", "PBEsol points of a first look at a cluster (first steps chosen on PET-MAD-S v1.6.0, corrected to them), in the DFT code, 4 runs (99 atoms): 178 to 243 s each on 8 vCPUs (AMD EPYC).", "PBEsol points that relax a cluster, in the DFT code, 2 runs (99 atoms): 287 to 344 s each on 8 vCPUs (AMD EPYC).", "PBEsol points that relax a cluster (first steps chosen on PET-MAD-S v1.6.0, corrected to them), in the DFT code, 3 runs (99 atoms): 275 to 499 s each on 8 vCPUs (AMD EPYC).", "PBEsol points that relax a cluster, with the search for lower states (first steps chosen on PET-MAD-S v1.6.0, corrected to them), in the DFT code, 2 runs (99 atoms): 697 s each on 32 vCPUs (AMD EPYC).", "r²SCAN+rVV10 points that relax a cluster, with the search for lower states (first steps chosen on PET-MAD-S v1.6.0, corrected to them), in the DFT code (99 atoms): 4,642 s on 32 vCPUs (Intel Xeon).", "RPBE points that relax a cluster, with the search for lower states (first steps chosen on PET-MAD-S v1.6.0, corrected to them), in the DFT code (99 atoms): 1,723 s on 32 vCPUs (Intel Xeon).", "PBEsol single points of a cluster lifted off its slab, with the search for lower states, in the DFT code (3 atoms): 205 s on 8 vCPUs (AMD EPYC)."]}